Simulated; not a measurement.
{"material": "I4₁/amd TiO₂(101) on Cmc2₁ K₂S₃(100)", "family": "junctions of semiconductors and insulators", "design": {"substrate": "K2S3", "film": "TiO2 I4_1/amd", "fit": 1}, "method": "One abrupt interface between two stoichiometric slabs in vacuum, at 0 K, with the film strained to the substrate. Each crystal was relaxed beforehand in r²SCAN+rVV10 in VASP. The learned potential PET-MAD ranked its faces and endings, and with D3 chose the arrangement, and but for a ferromagnet set the film's thinning and inner displacements and each slab's far face, which DFT holds as they are. r²SCAN+rVV10 in our DFT code (PAW, 480 eV, dipole correction) relaxed up to 6 Å on each side of the interface, and the same atoms of each slab alone, for up to three pairs of endings. The values are those of the pair with the highest work of separation less what its two cuts cost in the potential. Band edges are those of the unstrained bulk crystals in HSE06, plus any spin–orbit shift from r²SCAN in VASP, lined up by the atoms' potentials in each slab's middle, and followed to the interface along any field there.", "check_against_measurements": {"summary": "The valence offsets were compared with published measurements on 103 pairs, whatever face was measured, and the conduction offsets on 40, many of them derived from measured gaps. They were 0.91 and 0.93 eV off (root mean square). Half of the valence offsets were within 0.38 eV, but 19 missed by over 1 eV, and the worst by 3.9 eV. Sorted afterwards, those with a face that is said to be made neutral by a partly filled plane, or with a warning of a field, did no better than predicting no change, and those with a gap of over 6 eV were about 1.2 eV off. The work and the dipole are unchecked. About a fifth of the library was added after this comparison: most of its magnets, ordered alloys and semimetals, every crystal of over 24 atoms, and those with Pr, Nd or a noble gas.", "properties": {"valence offset": {"bar": "missed, with a mean error in a change of 0.92 eV, against a bar of 0.35 and 1.76 for predicting no change", "least_change_taken_as_resolved": "0.95 eV"}, "conduction offset": {"bar": "missed, with a mean error in a change of 0.70 eV, against a bar of 0.35 and 1.42 for predicting no change", "least_change_taken_as_resolved": "0.95 eV"}}}, "known_limit": "Our DFT code often warns that a k-mesh, which is shifted off Γ, lacks the crystal's symmetry. For 107 bulk crystals with that warning, the HSE06 gaps were within 0.1 eV of VASP's. Its effect on the slabs is untested.", "warnings": ["Nothing tests whether the two crystals would react, or whether this interface could be grown. Other faces, endings or oxygen contents can give very different values."], "caution": "Some of these results are doubtful; see the notes after them.", "substrate": {"formula": "K2S3", "space_group": "Cmc2_1", "lattice_lengths_A": [7.272, 9.871, 7.346], "face": "(100)", "cells_in_the_ending": 1, "outer_planes_before_relaxing": "S₂, K₄S₂ at 1.7 Å", "hse06_gap_eV": 2.37, "spin_orbit_coupling_included": false, "bare_ionisation_energy_eV": 5.59, "bare_electron_affinity_eV": 3.22}, "film": {"formula": "TiO2", "space_group": "I4_1/amd", "lattice_lengths_A": [3.785, 3.785, 9.516], "face": "(101)", "cells_in_the_ending": 1, "outer_planes_before_relaxing": "O, TiO at 0.8 Å, TiO at 1.5 Å, O at 2.3 Å", "hse06_gap_eV": 3.59, "spin_orbit_coupling_included": false, "bare_ionisation_energy_eV": 8.3, "bare_electron_affinity_eV": 4.71}, "fit": "4 cells of TiO₂(101) on 1 of K₂S₃(100), with [010] along [001], in 72.5 Å² and 194 atoms; the film is strained by −3.0% and −3.6% in the plane and +3.5% along its normal", "values": {"valence_offset_eV": -2.84, "conduction_offset_eV": -1.61, "work_of_separation_J_per_m2": 0.62, "shortest_distance_across_A": 2.45, "interface_dipole_eV": -0.12, "alignment": "staggered (type II), with the lower conduction edge in TiO₂ and the higher valence edge in K₂S₃"}, "standard_errors": {}, "definitions": {"valence_offset_eV": "The film's valence edge less the substrate's.", "conduction_offset_eV": "The film's conduction edge less the substrate's.", "work_of_separation_J_per_m2": "The energy to part the interface into two relaxed slabs, with the film still strained.", "shortest_distance_across_A": "The shortest distance between an atom of the substrate and one of the film.", "interface_dipole_eV": "How far joining raises the film's levels against the substrate's, from where a common vacuum level puts them."}, "search": ["the learned potential PET-MAD, with D3's dispersion, relaxed 32 placings, and has a work of separation of 0.69 J/m² for this one", "K₂S₃ ends, before relaxing and in one cell of its face, in S₂, K₄S₂ at 1.7 Å", "TiO₂ ends, before relaxing and in one cell of its face, in O, TiO at 0.8 Å, TiO at 1.5 Å, O at 2.3 Å"], "other_endings": [], "bonding": "shortest distance across 2.45 Å (Ti–S, the film's atom first); contacts within 1.17 times their covalent radii and 0.7 Å of both atoms' shortest: Ti–S 2.8 per nm² at 2.45–2.47 Å, O–K 9.7 per nm² at 2.67–3.06 Å, Ti–K 1.4 per nm² at 3.68 Å", "structure": {"cell_A": [[7.346, 0.0, 0.0], [0.0, 9.871, 0.0], [0.0, 0.0, 53.76]], "symbols": "S S K K K K S S S S S S K K K K S S S S S S K K K K S S S S S S K K K K S S S S S S K K K K S S S S O Ti O O Ti O O Ti O O Ti O O Ti O O Ti O O Ti O O Ti O O Ti O O Ti O O Ti O O Ti O O Ti O O Ti O O Ti O O Ti O O Ti O O Ti O O Ti O O Ti O O Ti O O Ti O O Ti O O Ti O O Ti O O Ti O O Ti O O Ti O O Ti O O Ti O O Ti O O Ti O O Ti O O Ti O O Ti O O Ti O O Ti O O Ti O O Ti O O Ti O O Ti O O Ti O O Ti O O Ti O O Ti O O Ti O O Ti O O Ti O", "substrate_atoms": 50, "positions_from_the_learned_potential_A": [[6.41, 2.92, 7.3], [2.74, 6.96, 7.3], [3.74, 9.24, 9.15], [0.08, 0.63, 9.14], [5.51, 5.8, 8.65], [1.83, 4.07, 8.65], [1.45, 7.16, 8.9], [5.13, 2.71, 8.9], [2.49, 6.55, 10.61], [6.18, 3.32, 10.61], [6.19, 8.18, 10.87], [2.52, 1.7, 10.87], [3.69, 4.24, 12.54], [0.02, 5.63, 12.54], [5.32, 1.02, 12.58], [1.64, 8.85, 12.58], [1.32, 2.06, 12.55], [4.99, 7.8, 12.55], [2.49, 1.58, 14.22], [6.16, 8.29, 14.22], [6.16, 3.35, 14.52], [2.49, 6.52, 14.52], [3.66, 9.14, 16.19], [7.34, 0.73, 16.19], [5.3, 5.97, 16.19], [1.63, 3.9, 16.19], [1.31, 6.97, 16.19], [4.98, 2.9, 16.19], [2.49, 6.52, 17.85], [6.16, 3.35, 17.85], [6.16, 8.29, 18.16], [2.49, 1.58, 18.16], [3.62, 4.12, 19.64], [7.27, 5.65, 19.78], [5.51, 1.09, 20.04], [1.68, 8.84, 19.86], [1.42, 2.01, 19.92], [5.0, 7.86, 19.86], [2.64, 1.5, 21.51], [6.18, 8.2, 21.53], [5.78, 3.85, 21.83], [2.46, 6.32, 21.37], [4.3, 0.08, 23.89], [0.66, 9.7, 23.91], [6.18, 5.75, 24.2], [3.01, 4.23, 23.61], [1.49, 6.87, 23.07], [5.92, 2.63, 23.47], [3.05, 7.26, 24.38], [0.51, 2.73, 24.19], [6.19, 6.18, 46.46], [6.19, 7.82, 45.71], [4.35, 8.34, 45.99], [6.19, 9.67, 44.89], [4.35, 0.2, 44.93], [6.19, 6.97, 44.12], [4.35, 9.72, 42.89], [6.19, 6.52, 42.2], [4.36, 6.92, 42.06], [6.19, 8.36, 41.36], [4.36, 8.72, 41.17], [6.19, 5.58, 40.51], [4.36, 8.35, 39.27], [4.36, 0.28, 38.61], [4.36, 5.57, 38.42], [6.19, 7.02, 37.72], [4.36, 7.37, 37.53], [4.36, 9.17, 36.87], [4.36, 7.0, 35.63], [4.36, 8.8, 34.97], [6.19, 9.15, 34.78], [6.19, 5.67, 34.08], [4.36, 6.02, 33.89], [4.36, 7.82, 33.23], [4.36, 5.65, 31.99], [4.36, 7.45, 31.33], [6.19, 7.83, 31.19], [4.36, 9.23, 30.38], [6.19, 9.65, 30.36], [4.38, 6.45, 29.61], [6.28, 9.22, 28.43], [4.36, 6.12, 27.66], [6.21, 6.48, 27.62], [4.42, 7.85, 26.62], [6.23, 8.36, 26.89], [6.16, 0.1, 26.03], [0.68, 1.25, 46.46], [0.68, 2.88, 45.71], [6.19, 3.4, 45.99], [0.68, 4.73, 44.89], [6.19, 5.14, 44.93], [0.68, 2.04, 44.12], [6.19, 4.79, 42.89], [0.68, 1.58, 42.2], [6.19, 1.98, 42.06], [0.68, 3.43, 41.36], [6.19, 3.78, 41.17], [0.68, 0.65, 40.51], [6.19, 3.41, 39.27], [6.19, 5.21, 38.61], [6.19, 0.63, 38.42], [0.68, 2.08, 37.72], [6.19, 2.44, 37.53], [6.19, 4.23, 36.87], [6.19, 2.07, 35.63], [6.19, 3.86, 34.97], [0.68, 4.22, 34.78], [0.68, 0.73, 34.08], [6.19, 1.09, 33.89], [6.19, 2.88, 33.23], [6.19, 0.72, 31.99], [6.19, 2.51, 31.33], [0.68, 2.87, 31.17], [6.19, 4.29, 30.39], [0.68, 4.7, 30.29], [6.18, 1.53, 29.6], [0.75, 4.26, 28.35], [6.2, 1.21, 27.64], [0.7, 1.58, 27.54], [6.15, 2.94, 26.69], [0.7, 3.39, 26.61], [0.69, 5.11, 26.03], [2.52, 6.18, 46.46], [2.52, 7.82, 45.71], [0.68, 8.34, 45.99], [2.52, 9.67, 44.89], [0.68, 0.2, 44.93], [2.52, 6.97, 44.12], [0.68, 9.72, 42.89], [2.52, 6.52, 42.2], [0.68, 6.92, 42.06], [2.52, 8.36, 41.36], [0.68, 8.72, 41.17], [2.52, 5.58, 40.51], [0.68, 8.35, 39.27], [0.68, 0.28, 38.61], [0.68, 5.57, 38.42], [2.52, 7.02, 37.72], [0.68, 7.37, 37.53], [0.68, 9.17, 36.87], [0.68, 7.0, 35.63], [0.68, 8.8, 34.97], [2.52, 9.15, 34.78], [2.52, 5.67, 34.08], [0.68, 6.02, 33.89], [0.68, 7.82, 33.23], [0.68, 5.65, 31.99], [0.68, 7.45, 31.33], [2.52, 7.81, 31.17], [0.69, 9.25, 30.44], [2.52, 9.64, 30.28], [0.67, 6.45, 29.62], [2.47, 9.19, 28.31], [0.71, 6.03, 27.64], [2.52, 6.54, 27.62], [0.64, 7.83, 26.41], [2.49, 8.27, 26.61], [2.51, 0.11, 25.95], [4.35, 1.25, 46.46], [4.35, 2.88, 45.71], [2.52, 3.4, 45.99], [4.35, 4.73, 44.89], [2.52, 5.14, 44.93], [4.36, 2.04, 44.12], [2.52, 4.79, 42.89], [4.36, 1.58, 42.2], [2.52, 1.98, 42.06], [4.36, 3.43, 41.36], [2.52, 3.78, 41.17], [4.36, 0.65, 40.51], [2.52, 3.41, 39.27], [2.52, 5.21, 38.61], [2.52, 0.63, 38.42], [4.36, 2.08, 37.72], [2.52, 2.44, 37.53], [2.52, 4.23, 36.87], [2.52, 2.07, 35.63], [2.52, 3.86, 34.97], [4.36, 4.22, 34.78], [4.36, 0.73, 34.08], [2.52, 1.09, 33.89], [2.52, 2.88, 33.23], [2.52, 0.72, 31.99], [2.52, 2.51, 31.33], [4.36, 2.88, 31.18], [2.51, 4.32, 30.47], [4.35, 4.7, 30.36], [2.51, 1.51, 29.59], [4.24, 4.27, 28.44], [2.5, 1.08, 27.59], [4.33, 1.52, 27.59], [2.55, 2.89, 26.41], [4.32, 3.41, 26.88], [4.4, 5.04, 26.08]], "relaxed_positions_A": [[6.41, 2.92, 7.3], [2.74, 6.96, 7.3], [3.74, 9.24, 9.15], [0.08, 0.63, 9.14], [5.51, 5.8, 8.65], [1.83, 4.07, 8.65], [1.45, 7.16, 8.9], [5.13, 2.71, 8.9], [2.49, 6.55, 10.61], [6.18, 3.32, 10.61], [6.19, 8.18, 10.87], [2.52, 1.7, 10.87], [3.69, 4.24, 12.54], [0.02, 5.63, 12.54], [5.32, 1.02, 12.58], [1.64, 8.85, 12.58], [1.32, 2.06, 12.55], [4.99, 7.8, 12.55], [2.49, 1.58, 14.22], [6.16, 8.29, 14.22], [6.16, 3.35, 14.52], [2.49, 6.52, 14.52], [3.66, 9.14, 16.19], [7.34, 0.73, 16.19], [5.3, 5.97, 16.19], [1.63, 3.9, 16.19], [1.31, 6.97, 16.19], [4.98, 2.9, 16.19], [2.49, 6.52, 17.85], [6.16, 3.35, 17.85], [6.16, 8.29, 18.16], [2.49, 1.58, 18.16], [3.63, 4.13, 19.61], [7.26, 5.67, 19.73], [5.5, 1.08, 20.0], [1.65, 8.84, 19.8], [1.42, 2.02, 19.91], [4.98, 7.86, 19.85], [2.63, 1.44, 21.52], [6.2, 8.2, 21.53], [5.8, 3.84, 21.85], [2.46, 6.36, 21.36], [4.29, 0.04, 23.82], [0.66, 9.7, 23.82], [6.14, 5.81, 24.18], [2.99, 4.18, 23.51], [1.47, 6.86, 23.07], [5.91, 2.63, 23.49], [3.03, 7.21, 24.41], [0.49, 2.71, 24.23], [6.19, 6.16, 46.46], [6.19, 7.79, 45.71], [4.35, 8.32, 45.99], [6.19, 9.64, 44.9], [4.35, 0.18, 44.93], [6.19, 6.95, 44.12], [4.35, 9.7, 42.9], [6.19, 6.49, 42.2], [4.36, 6.89, 42.06], [6.19, 8.34, 41.36], [4.35, 8.69, 41.17], [6.19, 5.56, 40.51], [4.36, 8.32, 39.27], [4.36, 0.25, 38.62], [4.36, 5.54, 38.42], [6.19, 6.99, 37.72], [4.35, 7.35, 37.53], [4.35, 9.14, 36.87], [4.36, 6.98, 35.63], [4.36, 8.77, 34.98], [6.19, 9.13, 34.78], [6.19, 5.64, 34.08], [4.35, 6.0, 33.89], [4.35, 7.79, 33.23], [4.36, 5.63, 31.99], [4.36, 7.42, 31.34], [6.19, 7.82, 31.2], [4.36, 9.21, 30.38], [6.2, 9.62, 30.34], [4.39, 6.44, 29.62], [6.28, 9.23, 28.42], [4.36, 6.13, 27.65], [6.21, 6.5, 27.63], [4.42, 7.85, 26.6], [6.22, 8.38, 26.87], [6.16, 0.12, 26.02], [0.68, 1.22, 46.46], [0.68, 2.86, 45.71], [6.19, 3.38, 45.99], [0.68, 4.7, 44.9], [6.19, 5.11, 44.93], [0.68, 2.01, 44.12], [6.19, 4.76, 42.9], [0.68, 1.55, 42.2], [6.19, 1.96, 42.06], [0.68, 3.4, 41.36], [6.19, 3.76, 41.17], [0.68, 0.62, 40.51], [6.19, 3.39, 39.27], [6.19, 5.19, 38.62], [6.19, 0.61, 38.42], [0.68, 2.05, 37.72], [6.19, 2.41, 37.53], [6.19, 4.21, 36.87], [6.19, 2.04, 35.63], [6.19, 3.84, 34.98], [0.68, 4.19, 34.78], [0.68, 0.71, 34.08], [6.19, 1.06, 33.89], [6.19, 2.86, 33.23], [6.19, 0.69, 31.99], [6.19, 2.49, 31.34], [0.68, 2.86, 31.18], [6.19, 4.27, 30.39], [0.68, 4.68, 30.26], [6.18, 1.51, 29.6], [0.75, 4.27, 28.35], [6.2, 1.21, 27.63], [0.7, 1.59, 27.55], [6.16, 2.95, 26.7], [0.7, 3.4, 26.59], [0.67, 5.13, 26.03], [2.52, 6.16, 46.46], [2.52, 7.79, 45.71], [0.68, 8.32, 45.99], [2.52, 9.64, 44.9], [0.68, 0.18, 44.93], [2.52, 6.95, 44.12], [0.68, 9.7, 42.9], [2.52, 6.49, 42.2], [0.68, 6.89, 42.06], [2.52, 8.34, 41.36], [0.68, 8.69, 41.17], [2.52, 5.56, 40.51], [0.68, 8.32, 39.27], [0.68, 0.25, 38.62], [0.68, 5.54, 38.42], [2.52, 6.99, 37.72], [0.68, 7.35, 37.53], [0.68, 9.14, 36.87], [0.68, 6.98, 35.63], [0.68, 8.77, 34.98], [2.52, 9.13, 34.78], [2.52, 5.64, 34.08], [0.68, 6.0, 33.89], [0.68, 7.79, 33.23], [0.68, 5.63, 31.99], [0.68, 7.42, 31.34], [2.53, 7.8, 31.17], [0.69, 9.23, 30.43], [2.52, 9.62, 30.23], [0.67, 6.44, 29.63], [2.48, 9.2, 28.3], [0.71, 6.05, 27.64], [2.52, 6.56, 27.62], [0.64, 7.84, 26.4], [2.49, 8.27, 26.55], [2.5, 0.13, 25.94], [4.35, 1.22, 46.46], [4.35, 2.86, 45.71], [2.52, 3.38, 45.99], [4.35, 4.7, 44.9], [2.52, 5.11, 44.93], [4.35, 2.01, 44.12], [2.52, 4.76, 42.9], [4.36, 1.55, 42.2], [2.52, 1.96, 42.06], [4.36, 3.4, 41.36], [2.52, 3.76, 41.17], [4.35, 0.62, 40.51], [2.52, 3.39, 39.27], [2.52, 5.19, 38.62], [2.52, 0.61, 38.42], [4.36, 2.05, 37.72], [2.52, 2.41, 37.53], [2.52, 4.21, 36.87], [2.52, 2.04, 35.63], [2.52, 3.84, 34.98], [4.36, 4.19, 34.78], [4.36, 0.71, 34.08], [2.52, 1.06, 33.89], [2.52, 2.86, 33.23], [2.52, 0.69, 31.99], [2.52, 2.49, 31.34], [4.36, 2.87, 31.19], [2.52, 4.29, 30.47], [4.35, 4.68, 30.34], [2.52, 1.5, 29.6], [4.23, 4.27, 28.42], [2.5, 1.08, 27.57], [4.33, 1.53, 27.58], [2.55, 2.9, 26.4], [4.32, 3.42, 26.85], [4.42, 5.05, 26.07]], "largest_force_eV_per_A": 0.017}, "notes_on_the_results": {"warnings": ["The slab of K₂S₃ carries a field, by which its levels are put 0.14 eV higher at the interface than in its middle. The values are less sure for that.", "The slab of TiO₂ carries a field, by which its levels are put 0.12 eV lower at the interface than in its middle. The values are less sure for that.", "In the slab of TiO₂, the elements' potentials have shifted from the bulk's by amounts that differ by 0.31 eV, and their mean places its edges.", "The interface has rearranged, moving an atom of S in K₂S₃ by 2.0 Å. The work includes that, and another search could end elsewhere."]}, "run_times": ["structure search with the learned potential PET-MAD and D3 (194 atoms): 531 s on 16 vCPUs (Intel Xeon).", "r²SCAN+rVV10 potentials and edges of a bulk crystal in our DFT code, 2 runs (6 to 10 atoms): 6 to 7 s each on 16 vCPUs (AMD EPYC, Intel Xeon).", "HSE06 band edges of a bulk crystal in our DFT code, 2 runs (6 to 10 atoms): 8 to 12 s each on 16 vCPUs (AMD EPYC).", "r²SCAN+rVV10 relaxation of a slab in our DFT code, 3 runs (50 to 194 atoms): 28 to 356 s each on 16 vCPUs (AMD EPYC).", "r²SCAN+rVV10 single point of a slab in our DFT code, 3 runs (50 to 194 atoms): 22 to 197 s each on 16 vCPUs (AMD EPYC, Intel Xeon)."]}